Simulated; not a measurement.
{"material": "Cmcm YSi(010) on P4/mmm Ca₃BN₃(100)", "family": "metals on semiconductors and insulators", "design": {"substrate": "Ca3BN3", "film": "YSi", "fit": 1}, "method": "One abrupt interface between two stoichiometric slabs in vacuum, at 0 K, with the film strained to the substrate. Indices are on the axes of each space group's standard setting. Each crystal was relaxed beforehand in r²SCAN+rVV10 in VASP. The learned potential PET-MAD ranked its faces and endings, and with D3 chose the arrangement, and but for magnetic metals and some other magnets set the film's thinning and inner displacements and each slab's far face, which DFT holds as they are. r²SCAN+rVV10 in our DFT code (PAW, 480 eV, dipole correction) relaxed up to 6 Å on each side of the interface, and the same atoms of each slab alone, for up to three pairs of endings. The values are those of the pair with the highest work of separation less the cost of its two cuts, which is the potential's less what the bare slabs gain in DFT. Band edges are those of the unstrained bulk crystals in HSE06, plus any spin–orbit shift from r²SCAN in VASP, lined up by the atoms' potentials in each slab's middle, and followed to the interface along any field there.", "check_against_measurements": {"summary": "The barriers were compared with published measurements on 249 pairs, whatever face was measured and with a pair's two barriers related by its measured gap, and were 0.45 eV off for electrons and 0.53 for holes (root mean square), with the largest misses on wide gaps. Their differences between two substrates under one metal beat predicting none, though for electrons only narrowly without the gaps of over 5 eV, but those between two metals on one substrate didn't: they were 0.44 eV off against 0.38, though 70% of those measured at 0.2 eV or more had the right sign. The works were compared with those of 62 pairs, mostly from liquid drops on ceramics or glass and then raised by 28% (the median by which the solid metals' calculated surface energies exceed their liquids' measured surface tensions), and were 0.76 J/m² too high on average, most of all on nitrides, SiC and diamond, and their differences were worse than predicting none (1.04 against 0.54 J/m²). The dipole is unchecked. Where two metals' barriers were calculated to differ by 0.65 eV or more, the measured difference was typically a third of that, so a ranking of metals is the calculation's, and may not hold in real contacts. The 25 electron barriers that were calculated at 0.6 eV or less, with 1.5 eV or more for holes, were 0.5 eV too low on average. About a fifth of the library was added after this comparison: most of its magnets, ordered alloys and semimetals, every crystal of over 24 atoms, and those with Pr, Nd or a noble gas. Eleven electron barriers with those metals, seven of them Cr's, were then 0.77 eV off, or 0.43 without Cr on BN, which was 2.2 eV too low. Three more were stopped unfinished.", "properties": {"electron barrier": {"bar": "missed, with an error in a change of substrate of 0.63 eV, against a bar of 0.40 and 1.31 for predicting no change", "least_change_taken_as_resolved": "0.65 eV"}, "hole barrier": {"bar": "missed, with an error in a change of substrate of 0.80 eV, against a bar of 0.40 and 1.71 for predicting no change", "least_change_taken_as_resolved": "0.8 eV"}}, "failed": {"a barrier's change between two metals on one substrate": "an error of 0.44 eV, against a bar of 0.40 and 0.38 for predicting no change", "work of separation": "an error in a change of 1.04 J/m², against a bar of 0.45 and 0.54 for predicting no change"}}, "known_limit": "Against measurements of liquid metals on crystals with a gap, this method's works of separation did worse than predicting no change. They are those of ideal, clean faces, and can be many times the measured ones, above all on diamond, SiC and nitrides.", "warnings": ["Nothing tests how far the two crystals would react in time, or whether this interface could be grown. Other faces, endings or oxygen contents can give very different values."], "caution": "Some of these results are doubtful; see the notes after them.", "substrate": {"formula": "Ca3BN3", "space_group": "P4/mmm", "lattice_lengths_A": [3.545, 3.545, 8.099], "face": "(100)", "cells_in_the_ending": 2, "outer_planes_before_relaxing": "Ca₂N, Ca₂B₂N₄ at 1.8 Å", "on_the_relaxed_bare_face": "each element's outermost atom lies at a depth of 0.0 Å for Ca, 0.1 Å for N and 1.6 Å for B", "hse06_gap_eV": 1.29, "r2scan_rvv10_gap_without_spin_orbit_coupling_eV": 0.79, "spin_orbit_coupling_included": false, "bare_ionisation_energy_eV": 2.17, "bare_electron_affinity_eV": 0.87}, "film": {"formula": "YSi", "space_group": "Cmcm", "lattice_lengths_A": [4.276, 10.526, 3.837], "face": "(010)", "cells_in_the_ending": 1, "outer_planes_before_relaxing": "Y, Si at 0.7 Å, Si at 2.3 Å, Y at 3.0 Å", "on_the_relaxed_bare_face": "each element's outermost atom lies at a depth of 0.0 Å for Y and 0.6 Å for Si", "note": "The lattice lengths are the unstrained crystal's, and the bare levels the strained film's.", "bare_work_function_eV": 2.47}, "fit": "7 cells of YSi(010) on 4 of Ca₃BN₃(100), with [102] along [01-1], in 114.8 Å² and 280 atoms; the film is strained by +1.1% and −1.1% in the plane and +0.2% along its normal", "values": {"electron_barrier_eV": 0.44, "hole_barrier_eV": 0.85, "work_of_separation_J_per_m2": 1.2, "shortest_distance_across_A": 2.18, "interface_dipole_eV": 1.16}, "standard_errors": {}, "definitions": {"electron_barrier_eV": "The substrate's conduction edge less the Fermi level.", "hole_barrier_eV": "The Fermi level less the substrate's valence edge.", "work_of_separation_J_per_m2": "The energy to part the interface into two relaxed slabs, with the film still strained.", "shortest_distance_across_A": "The shortest distance between an atom of the substrate and one of the film.", "interface_dipole_eV": "How far joining raises the film's levels against the substrate's, from where a common vacuum level puts them."}, "search": ["the learned potential PET-MAD, with D3's dispersion, relaxed 32 placings, and has a work of separation of 1.30 J/m² for this one", "Ca₃BN₃(100) is made neutral by a partly filled outer plane, and ends, before relaxing and in 2 cells of its face, in Ca₂N, Ca₂B₂N₄ at 1.8 Å", "YSi ends, before relaxing and in one cell of its face, in Y, Si at 0.7 Å, Si at 2.3 Å, Y at 3.0 Å"], "other_endings": [], "bonding": "shortest distance across 2.18 Å (Y–N, the film's atom first); contacts within 1.17 times their covalent radii and 0.7 Å of both atoms' shortest: Y–N 1.7 per nm² at 2.18 Å, Si–Ca 3.5 per nm² at 3.11–3.33 Å, Y–Ca 3.5 per nm² at 3.59–3.60 Å", "structure": {"cell_A": [[3.545, -8.099, 0.0], [10.634, 8.099, 0.0], [0.0, 0.0, 53.76]], "symbols": "Ca N Ca Ca B N N Ca B N N Ca Ca N Ca Ca N Ca B N N Ca B N N Ca Ca N Ca Ca N Ca B N N Ca B N N Ca Ca N Ca Ca N Ca B N N Ca B N N Ca Ca N Ca Ca N Ca B N N Ca B N N Ca Ca N Ca Ca N Ca B N N Ca B N N Ca Ca N Ca Ca N Ca B N N Ca B N N Ca Ca N Ca N Ca Ca B N N Ca B N N Ca Ca N Ca Ca N Ca B N N Ca B N N Ca Ca N Ca Ca N Ca B N N Ca B N N Ca Ca N Ca Ca N Ca B N N Ca B N N Ca Ca N Ca Ca N Ca B N N Ca B N N Ca Ca N Ca Ca N Ca B N N Ca B N N Ca Ca N Ca Ca N Ca B N N Ca B N N Ca Ca N Y Si Si Y Y Si Si Y Y Si Si Y Y Si Si Y Y Si Si Y Y Si Si Y Y Si Si Y Y Si Si Y Y Si Si Y Y Si Si Y Y Si Si Y Y Si Si Y Y Si Si Y Y Si Si Y Y Si Si Y Y Si Si Y Y Si Si Y Y Si Si Y Y Si Si Y Y Si Si Y Y Si Si Y", "substrate_atoms": 196, "positions_from_the_learned_potential_A": [[5.31, -2.16, 6.79], [5.32, 0.0, 6.89], [12.41, 2.17, 6.78], [7.01, -0.0, 8.52], [10.63, 4.05, 8.4], [10.54, 5.39, 8.42], [10.73, 2.71, 8.43], [3.63, 0.01, 8.52], [3.55, -4.05, 8.4], [3.64, -2.7, 8.43], [3.45, -5.39, 8.43], [5.32, -2.29, 10.2], [8.86, 2.28, 10.03], [5.32, 0.0, 10.21], [1.77, -2.28, 10.03], [12.41, 2.29, 10.21], [1.77, 0.0, 10.05], [7.1, -0.0, 11.93], [10.63, 4.05, 11.93], [10.65, 5.4, 11.93], [10.62, 2.71, 11.93], [3.53, -0.0, 11.93], [3.55, -4.05, 11.93], [3.53, -2.7, 11.93], [3.56, -5.39, 11.93], [5.32, -2.25, 13.68], [8.86, 2.25, 13.68], [5.32, 0.0, 13.68], [1.77, -2.25, 13.68], [12.41, 2.25, 13.68], [1.77, 0.0, 13.68], [7.09, 0.0, 15.45], [10.63, 4.05, 15.45], [10.63, 5.4, 15.45], [10.63, 2.7, 15.45], [3.54, 0.0, 15.45], [3.54, -4.05, 15.45], [3.54, -2.7, 15.45], [3.54, -5.4, 15.45], [5.32, -2.25, 17.22], [8.86, 2.25, 17.22], [5.32, 0.0, 17.22], [1.77, -2.25, 17.22], [12.41, 2.25, 17.22], [1.77, 0.0, 17.22], [7.09, 0.0, 18.99], [10.63, 4.05, 18.99], [10.63, 5.4, 18.99], [10.63, 2.7, 18.99], [3.54, 0.0, 18.99], [3.54, -4.05, 18.99], [3.54, -2.7, 18.99], [3.54, -5.4, 18.99], [5.32, -2.25, 20.77], [8.86, 2.25, 20.77], [5.32, 0.0, 20.77], [1.77, -2.25, 20.77], [12.41, 2.25, 20.77], [1.77, 0.0, 20.77], [7.09, 0.0, 22.54], [10.63, 4.05, 22.54], [10.63, 5.4, 22.54], [10.63, 2.7, 22.54], [3.54, 0.0, 22.54], [3.54, -4.05, 22.54], [3.54, -2.7, 22.54], [3.54, -5.4, 22.54], [5.32, -2.25, 24.31], [8.86, 2.25, 24.31], [5.32, 0.0, 24.31], [1.77, -2.25, 24.31], [12.41, 2.25, 24.31], [1.77, 0.0, 24.31], [7.08, 0.01, 26.03], [10.63, 4.05, 26.06], [10.6, 5.4, 26.06], [10.66, 2.71, 26.07], [3.56, -0.01, 26.03], [3.54, -4.06, 26.06], [3.56, -2.72, 26.02], [3.53, -5.41, 26.11], [5.32, -2.3, 27.86], [8.86, 2.33, 27.73], [5.31, -0.0, 27.94], [1.77, -2.33, 27.73], [12.43, 2.25, 28.0], [1.79, -0.05, 27.87], [7.11, 0.04, 29.45], [10.63, 4.05, 29.56], [10.76, 5.39, 29.53], [10.5, 2.71, 29.53], [3.52, -0.07, 29.45], [3.62, -4.24, 29.59], [3.48, -2.91, 29.41], [3.72, -5.58, 29.69], [8.71, 2.54, 31.1], [1.91, -2.54, 31.1], [2.02, -0.15, 31.36], [8.86, 5.94, 6.79], [12.41, 0.0, 6.89], [5.32, 2.17, 6.78], [14.1, -0.0, 8.52], [7.09, -4.05, 8.4], [6.99, -2.71, 8.42], [3.64, 2.71, 8.43], [10.72, 0.01, 8.52], [7.09, 4.05, 8.4], [7.19, 5.4, 8.43], [6.99, 2.71, 8.43], [8.86, 5.81, 10.2], [5.32, -5.82, 10.03], [12.41, 0.0, 10.21], [8.86, -2.28, 10.03], [5.32, 2.29, 10.21], [8.86, 0.0, 10.05], [0.01, -0.0, 11.93], [7.09, -4.05, 11.93], [7.11, -2.7, 11.93], [7.07, -5.39, 11.93], [10.62, -0.0, 11.93], [7.09, 4.05, 11.93], [10.62, -2.7, 11.93], [7.1, 2.71, 11.93], [8.86, 5.85, 13.68], [5.32, -5.85, 13.68], [12.41, -0.0, 13.68], [8.86, -2.25, 13.68], [5.32, 2.25, 13.68], [8.86, 0.0, 13.68], [0.0, 0.0, 15.45], [7.09, -4.05, 15.45], [7.09, -2.7, 15.45], [7.09, -5.4, 15.45], [10.63, 0.0, 15.45], [7.09, 4.05, 15.45], [7.09, 5.4, 15.45], [7.09, 2.7, 15.45], [8.86, 5.85, 17.22], [5.32, -5.85, 17.22], [12.41, -0.0, 17.22], [8.86, -2.25, 17.22], [5.32, 2.25, 17.22], [8.86, 0.0, 17.22], [0.0, 0.0, 18.99], [7.09, -4.05, 18.99], [7.09, -2.7, 18.99], [7.09, -5.4, 18.99], [10.63, 0.0, 18.99], [7.09, 4.05, 18.99], [7.09, 5.4, 18.99], [7.09, 2.7, 18.99], [8.86, 5.85, 20.77], [5.32, -5.85, 20.77], [12.41, -0.0, 20.77], [8.86, -2.25, 20.77], [5.32, 2.25, 20.77], [8.86, 0.0, 20.77], [0.0, 0.0, 22.54], [7.09, -4.05, 22.54], [7.09, -2.7, 22.54], [7.09, -5.4, 22.54], [10.63, 0.0, 22.54], [7.09, 4.05, 22.54], [7.09, 5.4, 22.54], [7.09, 2.7, 22.54], [8.86, 5.85, 24.31], [5.32, -5.85, 24.31], [12.41, -0.0, 24.31], [8.86, -2.25, 24.31], [5.32, 2.25, 24.31], [8.86, 0.0, 24.31], [10.62, 8.08, 26.07], [7.09, -4.05, 26.04], [7.09, -2.7, 26.04], [7.09, -5.39, 26.04], [10.65, 0.01, 26.07], [7.09, 4.07, 26.06], [7.11, 5.41, 26.11], [7.07, 2.72, 26.02], [8.83, 5.85, 28.0], [5.32, -5.85, 27.77], [12.41, 0.0, 28.07], [8.86, -2.24, 27.77], [5.31, 2.3, 27.87], [8.84, 0.04, 27.87], [0.13, -0.06, 29.57], [7.09, -4.03, 29.48], [7.14, -2.69, 29.45], [7.03, -5.38, 29.44], [10.5, 0.06, 29.57], [7.01, 4.24, 29.59], [10.46, -2.51, 29.69], [7.15, 2.92, 29.4], [5.57, -5.87, 31.19], [8.61, -2.23, 31.19], [8.61, 0.15, 31.36], [4.06, -1.74, 46.98], [6.85, -1.16, 46.37], [5.33, -0.0, 44.8], [8.11, 0.57, 44.09], [5.33, -0.01, 41.8], [5.58, -2.9, 41.11], [6.59, 1.73, 39.52], [6.85, -1.16, 38.83], [4.05, -1.73, 36.53], [6.84, -1.18, 35.85], [5.33, -0.0, 34.32], [8.14, 0.43, 33.44], [6.59, 1.73, 46.98], [9.38, 2.31, 46.37], [7.86, 3.47, 44.8], [10.64, 4.04, 44.09], [7.86, 3.46, 41.8], [8.11, 0.57, 41.11], [9.13, 5.2, 39.52], [9.38, 2.31, 38.83], [6.6, 1.71, 36.53], [9.37, 2.29, 35.85], [7.88, 3.43, 34.2], [10.64, 4.04, 33.77], [9.12, 5.2, 46.98], [1.28, -2.32, 46.37], [10.39, 6.94, 44.8], [2.54, -0.59, 44.09], [10.39, 6.93, 41.8], [10.64, 4.04, 41.11], [1.02, 0.57, 39.52], [1.28, -2.32, 38.83], [9.12, 5.19, 36.55], [1.28, -2.3, 35.85], [10.39, 6.94, 34.31], [2.51, -0.44, 33.44], [1.02, 0.58, 46.98], [3.81, 1.15, 46.37], [5.83, -5.79, 44.8], [5.07, 2.88, 44.09], [5.83, -5.79, 41.8], [2.54, -0.59, 41.11], [7.1, -4.06, 39.52], [3.81, 1.15, 38.83], [1.02, 0.59, 36.53], [3.81, 1.17, 35.85], [5.8, -5.73, 34.28], [5.07, 2.87, 33.65], [7.1, -4.05, 46.98], [6.34, 4.62, 46.37], [8.36, -2.32, 44.8], [11.15, -1.74, 44.09], [8.37, -2.32, 41.8], [5.07, 2.89, 41.11], [9.63, -0.59, 39.52], [6.34, 4.62, 38.83], [7.1, -4.06, 36.55], [6.36, 4.6, 35.83], [8.4, -2.38, 34.28], [11.2, -1.75, 33.61], [9.63, -0.58, 46.98], [12.42, -0.0, 46.37], [10.9, 1.15, 44.8], [3.05, -6.37, 44.09], [10.9, 1.15, 41.8], [11.15, -1.74, 41.11], [12.16, 2.89, 39.52], [12.42, -0.01, 38.83], [9.64, -0.61, 36.53], [12.42, -0.01, 35.86], [10.9, 1.15, 34.31], [3.0, -6.36, 33.61], [12.16, 2.89, 46.98], [4.31, -4.63, 46.37], [2.79, -3.48, 44.8], [5.58, -2.9, 44.09], [2.8, -3.48, 41.8], [3.05, -6.37, 41.11], [4.06, -1.74, 39.52], [4.31, -4.64, 38.83], [12.17, 2.89, 36.55], [4.3, -4.61, 35.83], [2.77, -3.43, 34.2], [5.58, -2.88, 33.64]], "relaxed_positions_A": [[5.31, -2.16, 6.79], [5.32, 0.0, 6.89], [12.41, 2.17, 6.78], [7.01, -0.0, 8.52], [10.63, 4.05, 8.4], [10.54, 5.39, 8.42], [10.73, 2.71, 8.43], [3.63, 0.01, 8.52], [3.55, -4.05, 8.4], [3.64, -2.7, 8.43], [3.45, -5.39, 8.43], [5.32, -2.29, 10.2], [8.86, 2.28, 10.03], [5.32, 0.0, 10.21], [1.77, -2.28, 10.03], [12.41, 2.29, 10.21], [1.77, 0.0, 10.05], [7.1, -0.0, 11.93], [10.63, 4.05, 11.93], [10.65, 5.4, 11.93], [10.62, 2.71, 11.93], [3.53, -0.0, 11.93], [3.55, -4.05, 11.93], [3.53, -2.7, 11.93], [3.56, -5.39, 11.93], [5.32, -2.25, 13.68], [8.86, 2.25, 13.68], [5.32, 0.0, 13.68], [1.77, -2.25, 13.68], [12.41, 2.25, 13.68], [1.77, 0.0, 13.68], [7.09, 0.0, 15.45], [10.63, 4.05, 15.45], [10.63, 5.4, 15.45], [10.63, 2.7, 15.45], [3.54, 0.0, 15.45], [3.54, -4.05, 15.45], [3.54, -2.7, 15.45], [3.54, -5.4, 15.45], [5.32, -2.25, 17.22], [8.86, 2.25, 17.22], [5.32, 0.0, 17.22], [1.77, -2.25, 17.22], [12.41, 2.25, 17.22], [1.77, 0.0, 17.22], [7.09, 0.0, 18.99], [10.63, 4.05, 18.99], [10.63, 5.4, 18.99], [10.63, 2.7, 18.99], [3.54, 0.0, 18.99], [3.54, -4.05, 18.99], [3.54, -2.7, 18.99], [3.54, -5.4, 18.99], [5.32, -2.25, 20.77], [8.86, 2.25, 20.77], [5.32, 0.0, 20.77], [1.77, -2.25, 20.77], [12.41, 2.25, 20.77], [1.77, 0.0, 20.77], [7.09, 0.0, 22.54], [10.63, 4.05, 22.54], [10.63, 5.4, 22.54], [10.63, 2.7, 22.54], [3.54, 0.0, 22.54], [3.54, -4.05, 22.54], [3.54, -2.7, 22.54], [3.54, -5.4, 22.54], [5.32, -2.25, 24.31], [8.86, 2.25, 24.31], [5.32, 0.0, 24.31], [1.77, -2.25, 24.31], [12.41, 2.25, 24.31], [1.77, 0.0, 24.31], [7.08, 0.01, 26.04], [10.63, 4.05, 26.05], [10.61, 5.4, 26.05], [10.66, 2.7, 26.05], [3.56, -0.0, 26.04], [3.55, -4.07, 26.05], [3.56, -2.72, 26.01], [3.53, -5.41, 26.09], [5.32, -2.3, 27.89], [8.86, 2.32, 27.73], [5.32, -0.0, 27.94], [1.77, -2.32, 27.73], [12.44, 2.26, 28.02], [1.79, -0.04, 27.86], [7.13, 0.05, 29.48], [10.63, 4.05, 29.53], [10.77, 5.39, 29.49], [10.5, 2.71, 29.5], [3.51, -0.06, 29.48], [3.62, -4.22, 29.58], [3.46, -2.89, 29.41], [3.73, -5.56, 29.65], [8.77, 2.54, 31.11], [1.86, -2.54, 31.11], [2.0, -0.13, 31.35], [8.86, 5.94, 6.79], [12.41, 0.0, 6.89], [5.32, 2.17, 6.78], [14.1, -0.0, 8.52], [7.09, -4.05, 8.4], [6.99, -2.71, 8.42], [3.64, 2.71, 8.43], [10.72, 0.01, 8.52], [7.09, 4.05, 8.4], [7.19, 5.4, 8.43], [6.99, 2.71, 8.43], [8.86, 5.81, 10.2], [5.32, -5.82, 10.03], [12.41, 0.0, 10.21], [8.86, -2.28, 10.03], [5.32, 2.29, 10.21], [8.86, 0.0, 10.05], [0.01, -0.0, 11.93], [7.09, -4.05, 11.93], [7.11, -2.7, 11.93], [7.07, -5.39, 11.93], [10.62, -0.0, 11.93], [7.09, 4.05, 11.93], [10.62, -2.7, 11.93], [7.1, 2.71, 11.93], [8.86, 5.85, 13.68], [5.32, -5.85, 13.68], [12.41, 0.0, 13.68], [8.86, -2.25, 13.68], [5.32, 2.25, 13.68], [8.86, 0.0, 13.68], [0.0, 0.0, 15.45], [7.09, -4.05, 15.45], [7.09, -2.7, 15.45], [7.09, -5.4, 15.45], [10.63, 0.0, 15.45], [7.09, 4.05, 15.45], [7.09, 5.4, 15.45], [7.09, 2.7, 15.45], [8.86, 5.85, 17.22], [5.32, -5.85, 17.22], [12.41, 0.0, 17.22], [8.86, -2.25, 17.22], [5.32, 2.25, 17.22], [8.86, 0.0, 17.22], [0.0, 0.0, 18.99], [7.09, -4.05, 18.99], [7.09, -2.7, 18.99], [7.09, -5.4, 18.99], [10.63, 0.0, 18.99], [7.09, 4.05, 18.99], [7.09, 5.4, 18.99], [7.09, 2.7, 18.99], [8.86, 5.85, 20.77], [5.32, -5.85, 20.77], [12.41, 0.0, 20.77], [8.86, -2.25, 20.77], [5.32, 2.25, 20.77], [8.86, 0.0, 20.77], [0.0, 0.0, 22.54], [7.09, -4.05, 22.54], [7.09, -2.7, 22.54], [7.09, -5.4, 22.54], [10.63, 0.0, 22.54], [7.09, 4.05, 22.54], [7.09, 5.4, 22.54], [7.09, 2.7, 22.54], [8.86, 5.85, 24.31], [5.32, -5.85, 24.31], [12.41, 0.0, 24.31], [8.86, -2.25, 24.31], [5.32, 2.25, 24.31], [8.86, 0.0, 24.31], [10.62, 8.09, 26.08], [7.09, -4.05, 26.04], [7.08, -2.7, 26.03], [7.09, -5.4, 26.03], [10.65, 0.01, 26.08], [7.09, 4.07, 26.05], [7.1, 5.41, 26.09], [7.07, 2.72, 26.01], [8.83, 5.84, 28.02], [5.32, -5.86, 27.78], [12.41, 0.0, 28.05], [8.86, -2.24, 27.78], [5.31, 2.3, 27.9], [8.84, 0.04, 27.86], [0.14, -0.05, 29.59], [7.09, -4.04, 29.49], [7.14, -2.7, 29.44], [7.04, -5.39, 29.43], [10.49, 0.05, 29.59], [7.02, 4.22, 29.57], [10.45, -2.53, 29.65], [7.17, 2.89, 29.41], [5.57, -5.83, 31.2], [8.61, -2.27, 31.2], [8.64, 0.13, 31.35], [4.06, -1.74, 47.0], [6.84, -1.16, 46.39], [5.32, -0.0, 44.82], [8.11, 0.57, 44.11], [5.33, -0.0, 41.82], [5.58, -2.9, 41.13], [6.59, 1.73, 39.54], [6.84, -1.16, 38.85], [4.06, -1.73, 36.52], [6.84, -1.17, 35.86], [5.32, -0.0, 34.28], [8.18, 0.42, 33.46], [6.59, 1.74, 47.0], [9.38, 2.31, 46.39], [7.86, 3.47, 44.82], [10.64, 4.04, 44.11], [7.86, 3.47, 41.82], [8.11, 0.57, 41.13], [9.12, 5.2, 39.54], [9.38, 2.31, 38.85], [6.59, 1.72, 36.52], [9.37, 2.29, 35.88], [7.87, 3.42, 34.18], [10.64, 4.04, 33.79], [9.12, 5.21, 47.0], [1.27, -2.31, 46.39], [10.39, 6.94, 44.82], [2.54, -0.58, 44.11], [10.39, 6.94, 41.82], [10.64, 4.04, 41.13], [1.02, 0.57, 39.54], [1.27, -2.32, 38.85], [9.13, 5.19, 36.56], [1.28, -2.3, 35.88], [10.37, 6.94, 34.31], [2.47, -0.43, 33.45], [1.02, 0.58, 47.0], [3.81, 1.16, 46.39], [5.83, -5.79, 44.82], [5.07, 2.89, 44.11], [5.83, -5.79, 41.82], [2.54, -0.58, 41.13], [7.1, -4.05, 39.54], [3.81, 1.15, 38.85], [1.01, 0.59, 36.54], [3.81, 1.16, 35.86], [5.82, -5.73, 34.3], [5.06, 2.88, 33.64], [7.09, -4.05, 47.0], [6.34, 4.63, 46.39], [8.36, -2.32, 44.82], [11.15, -1.74, 44.11], [8.36, -2.32, 41.82], [5.07, 2.89, 41.13], [9.63, -0.58, 39.54], [6.34, 4.62, 38.85], [7.1, -4.05, 36.55], [6.35, 4.6, 35.87], [8.38, -2.38, 34.29], [11.19, -1.73, 33.65], [9.63, -0.58, 47.0], [12.41, -0.0, 46.39], [10.89, 1.15, 44.82], [3.05, -6.37, 44.11], [10.9, 1.15, 41.82], [11.15, -1.74, 41.13], [12.16, 2.89, 39.54], [12.41, -0.0, 38.85], [9.64, -0.6, 36.54], [12.41, -0.01, 35.9], [10.91, 1.15, 34.31], [3.01, -6.38, 33.65], [12.16, 2.89, 47.0], [4.31, -4.63, 46.39], [2.79, -3.47, 44.82], [5.58, -2.9, 44.11], [2.79, -3.48, 41.82], [3.05, -6.37, 41.13], [4.06, -1.74, 39.54], [4.31, -4.63, 38.85], [12.16, 2.9, 36.56], [4.3, -4.61, 35.87], [2.78, -3.43, 34.18], [5.59, -2.88, 33.64]], "largest_force_eV_per_A": 0.034}, "notes_on_the_results": {"warnings": ["The slab of Ca₃BN₃ carries a field, by which its levels are put 0.23 eV lower at the interface than in its middle. The values are less sure for that.", "Alone, the slab of Ca₃BN₃ has states deep in its gap, as a face that isn't fully reconstructed does. Its bare levels, the dipole and the work may therefore be far from a real surface's, and so may the line-up where the crystals hardly bond."]}, "run_times": ["structure search with the learned potential PET-MAD and D3 (280 atoms): 390 s on 16 vCPUs (Intel Xeon).", "r²SCAN+rVV10 potentials and edges of a bulk crystal in our DFT code (7 atoms): 4 s on 16 vCPUs (AMD EPYC).", "HSE06 band edges of a bulk crystal in our DFT code (7 atoms): 16 s on 16 vCPUs (Intel Xeon).", "r²SCAN+rVV10 relaxation of a slab in our DFT code, 2 runs (84 to 280 atoms): 95 to 18,872 s each on 16 vCPUs (AMD EPYC, Intel Xeon).", "r²SCAN+rVV10 single point of a slab in our DFT code (280 atoms): 2,823 s on 60 vCPUs (Intel Xeon).", "r²SCAN+rVV10 relaxation of a slab in our DFT code (196 atoms): 300 s on 16 vCPUs (Intel Xeon).", "r²SCAN+rVV10 single point of a slab in our DFT code (196 atoms): 176 s on 60 vCPUs (Intel Xeon).", "r²SCAN+rVV10 single point of a slab in our DFT code (84 atoms): 227 s on 16 vCPUs (Intel Xeon)."]}